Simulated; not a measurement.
{"reaction": "Co(EtCp)2 + OH → Co(cyclo[C(CHCH3)CHCHCHCH])(EtCp) + H2O", "what": "Abstraction in the gas: OH takes H from C.", "abbreviations": {"EtCp": "ethylcyclopentadienyl, C7H9"}, "about": "One reaction of two uncharged molecules in the gas. The first is a precursor for atomic layer or chemical vapour deposition, a fragment of one or the product of its earlier exchanges, and the other a co-reactant, etchant, by-product or radical that it may meet. Such reactions run where doses overlap, and are only analogues of those on a surface. The reaction was listed by rule, so the same pair may react faster in another way, and its molecules may never have been made. Each is taken as a monomer, though some, such as BH3 and many of Al's, dimerise. Formulas show which atoms are joined, and no multiple bonds.", "method": {"program": "PySCF 2.15.1, in Gaussian basis sets with density fitting. Elements beyond Kr have scalar-relativistic core potentials, and lighter ones no relativity.", "search": "The learned potential OrbMol-v2 searched each molecule's shapes, conformers and spins. It sought the path from random guesses with the bonds half made, and by drawing the free molecules together, and followed each saddle down on both sides. Isomers of one complex are taken to interconvert freely.", "structures": "The lowest few forms of each molecule and the lowest path's saddles were relaxed in ωB97X-D3(BJ), in def2-TZVP with def2-SVP on C and H. So were that path's intermediates, and the reactants' complex and the deepest one where the potential binds them by over 34 kJ/mol, in one whole spin. That functional also gave the harmonic vibrations (by finite differences), the dipoles, the Mayer bond orders and the Hirshfeld charges, whose free atoms are spherical, spin-restricted Hartree–Fock ones.", "energies": "Single points on those structures in def2-TZVPD, with no counterpoise correction. ωB97M-V is the main method, and each molecule has the spin that is lowest in it. Open shells are unrestricted, and so is a singlet saddle, pair's complex or molecule with a partly filled d shell, where ωB97X-D3(BJ) finds that lower. Those states were tested for stability only in that functional, from which the others start. The d⁰ molecules of Cr, Ru and Os were tested too, unless a doubt says otherwise, but are taken as open shells only where all four functionals prefer that by 8 kJ/mol or more, since exact exchange favours it. Other singlet molecules are restricted and untested. r²SCAN has no exact exchange, and usually puts barriers too low. Spin–orbit coupling is left out, but for the levels of free O, OH and halogen atoms, which are from separate first-order PBE0 runs in our DFT code.", "thermal_terms": "Ideal gases at 1 bar, of rigid rotors with unscaled harmonic vibrations, each in one conformer. The entropy of modes under about 100 cm⁻¹ is damped by Grimme's formula. All the methods share these terms.", "rates": "Transition-state theory from the free reactants over each saddle, with Eckart's tunnelling. That is in series with their meeting, as hard spheres 5 Å across, and with the products' parting, by detailed balance with such a meeting (or for a single product, with its falling apart at kT/h). They're forward rates, in the limit of high pressure, with any complex in a steady state. An error of 10 kJ/mol changes one eightfold at 300 °C. The shared entropies' error can be tenfold too, and isn't in the spread."}, "known_errors": ["Against measurements on small molecules, ωB97M-V missed three of our five marks. Its reaction enthalpies are off by 7 kJ/mol on average (8%) in 27 cases with no transition metal, which passed, and by 20 (24%) in 14 with one, which missed. Its 16 rates of abstraction are off threefold on average, which passed. Its 12 other rates are off twentyfold, and their changes between like cases by 106%, which missed. The worst are its only two of transition metals: Ti(NMe2)4 with NH3 is ten million times too slow, for no known reason, and Fe(CO)4 with H2, which changes spin, 20,000 times too fast. Its 20 activation energies are off by 7 kJ/mol (42%), which missed. In that order CCSD(T), which lacks that Ti case, is off by 6%, 16%, elevenfold, eightfold and 21%. Four more cases have no calculated rate. Nearly all the rates are of silanes and germanes, and none is of Mo, W, Ru, Rh or Ir, nor of an exchange between centres, a silylation, an addition to an oxo or a transfer of O.", "In 47 random cases with a rate, most of them small, a separate search from other random starts gave one over ten times higher in 1 (2%), by 300,000 times, and over ten times lower in 2.", "DFT refines only the potential's lowest saddle for a stage, unless that fails. "], "molecules": {"Co(EtCp)2": {"spin": "doublet", "other_spins_over_it_kJ_mol": {"quartet": {"ωB97M-V": 13.8, "PW6B95-D3(BJ)": 22.4, "PBE0-D3(BJ)": 17.1, "r²SCAN-D4": 60.4}}, "reacting_bonds": ["C–H 1.10 Å, order 0.94"], "charges_e": ["Co +0.11", "C -0.07"], "dipole_D": 0.55, "symmetry_number": 2}, "OH": {"spin": "doublet", "dipole_D": 1.75, "symmetry_number": 1}, "Co(cyclo[C(CHCH3)CHCHCHCH])(EtCp)": {"spin": "triplet", "other_spins_over_it_kJ_mol": {"singlet": {"ωB97M-V": 31.4, "PW6B95-D3(BJ)": 30.1, "PBE0-D3(BJ)": 39.9, "r²SCAN-D4": -0.9}}, "charges_e": ["Co +0.22"], "dipole_D": 0.95, "symmetry_number": 1}, "H2O": {"spin": "singlet", "reacting_bonds": ["O–H 0.96 Å, order 1.00"], "dipole_D": 2.05, "symmetry_number": 2}}, "reaction_enthalpy_at_298_K_kJ_mol": {"ωB97M-V": -127.7, "PW6B95-D3(BJ)": -127.5, "PBE0-D3(BJ)": -136.9, "r²SCAN-D4": -128.3, "range": "9.4 kJ/mol, 7% of their mean size", "signs": "agree"}, "of_which_zero_point_kJ_mol": -0.2, "reaction_entropy_at_298_K_J_mol_K": 21.2, "ωB97M-V_reaction_free_energy_at_1_bar_kJ_mol": {"100 °C": -135.2, "200 °C": -136.6, "300 °C": -137.9, "400 °C": -139.1}, "paths": [{"whole_spin": "triplet", "tries": 224, "path": "The lowest that one search found. A lower one may exist.", "another_search": "Those tries were in two searches, and the other's path is 2.0 powers of ten slower at 300 °C in ωB97M-V.", "stages": [{"saddle_between": "the reactants' complex and the products' complex, by descents on the potential, whose saddle is like this one", "imaginary_mode_cm-1": "1326i", "enthalpy_over_the_free_reactants_at_298_K_kJ_mol": {"ωB97M-V": -32.0, "PW6B95-D3(BJ)": -33.1, "PBE0-D3(BJ)": -50.4, "r²SCAN-D4": -68.8, "range": "36.8 kJ/mol, 80% of their mean size", "signs": "agree"}, "of_which_zero_point_kJ_mol": -5.2, "entropy_at_298_K_J_mol_K": -131.2, "parting": ["C–H 1.34 Å, order 0.52"], "forming": ["O–H 1.27 Å, order 0.38"], "other_bonds_between_the_two": ["Co–O 1.89 Å, order 0.59"], "charge_on_the_first_reactants_atoms_e": 0.12, "spin_on_them": 1.93, "structure_Å": "Co 0.00 0.00 0.00; C -0.08 3.82 -2.94; H -0.58 3.18 -3.69; H -0.66 4.75 -2.86; H 0.91 4.08 -3.35; C 0.06 3.11 -1.61; H 0.68 1.92 -1.71; H 0.76 3.57 -0.90; C -1.05 2.46 -1.01; C -2.31 2.12 -1.63; H -2.59 2.37 -2.65; C -3.08 1.42 -0.71; H -4.09 1.03 -0.89; C -2.34 1.27 0.49; H -2.72 0.82 1.41; C -1.04 1.83 0.31; H -0.43 2.22 1.13; C -1.60 -1.94 -2.39; H -2.56 -1.87 -1.85; H -1.80 -2.42 -3.36; H -1.26 -0.91 -2.58; C -0.56 -2.71 -1.58; H -0.90 -3.75 -1.43; H 0.38 -2.78 -2.16; C -0.26 -2.09 -0.24; C -1.19 -1.62 0.70; H -2.28 -1.66 0.61; C -0.47 -1.01 1.79; H -0.91 -0.54 2.66; C 0.92 -1.17 1.55; H 1.73 -0.82 2.19; C 1.05 -1.78 0.27; H 1.99 -2.00 -0.24; O 0.96 0.70 -1.46; H 1.82 0.34 -1.67"}], "lowest_complexes_found": [{"what": "the reactants' complex", "enthalpy_over_the_free_reactants_at_298_K_kJ_mol": {"ωB97M-V": -123.6, "PW6B95-D3(BJ)": -120.7, "PBE0-D3(BJ)": -133.0, "r²SCAN-D4": -139.3, "range": "18.6 kJ/mol, 14% of their mean size", "signs": "agree"}, "entropy_at_298_K_J_mol_K": -129.8, "parting": ["C–H 1.10 Å, order 0.91"], "forming": ["O–H 2.76 Å, order 0.00"], "other_bonds_between_the_two": ["Co–O 1.79 Å, order 1.08"], "charge_on_the_first_reactants_atoms_e": 0.24, "spin_on_them": 1.89}]}], "rates": {"°C": [100, 200, 300, 400], "log10_rate_constant_cm3_per_molecule_and_s": {"ωB97M-V": [-9.4, -9.8, -10.3, -10.6], "PW6B95-D3(BJ)": [-9.4, -9.7, -10.2, -10.5], "PBE0-D3(BJ)": [-9.3, -9.2, -9.3, -9.4], "r²SCAN-D4": [-9.3, -9.2, -9.2, -9.1], "range": [0.1, 0.6, 1.1, 1.5]}, "ωB97M-V_log10_chance_per_collision": [-0.1, -0.6, -1.1, -1.5], "ωB97M-V_limited_at_300_°C_by": "a saddle", "ωB97M-V_tunnelling_factor_at_the_highest_saddle": [1.0, 1.0, 1.0, 1.0]}, "doubts": ["Some of these results are doubtful; see the notes after them."], "notes_on_the_results": {"doubts": ["Its highest saddle lies below the free reactants in electronic energy, where transition-state theory overstates the rate. No barrier was sought on the way into the complex before it."]}, "run_times": ["search over shapes, conformers and spins, with the learned potential OrbMol-v2, 2 runs (32 to 33 atoms): 369 to 531 s each on 16 vCPUs (AMD EPYC).", "ωB97X-D3(BJ) relaxations and vibrations, and single points in four functionals, in PySCF, 2 runs (32 to 33 atoms): 18,041 to 19,121 s each on 16 vCPUs (AMD EPYC).", "search over shapes, conformers and spins, with the learned potential OrbMol-v2, 2 runs (2 to 3 atoms): 9 to 13 s each on 4 vCPUs (Intel Xeon).", "ωB97X-D3(BJ) relaxations and vibrations, and single points in four functionals, in PySCF, 2 runs (2 to 3 atoms): 7 to 18 s each on 4 vCPUs (AMD EPYC).", "search for a reaction's path, with the learned potential OrbMol-v2, 2 runs (35 atoms): 2,959 to 3,665 s each on 16 vCPUs (AMD EPYC).", "ωB97X-D3(BJ) saddle search and vibrations, and single points in four functionals, in PySCF, 2 runs (35 atoms): 14,494 to 21,905 s each on 16 vCPUs (AMD EPYC).", "ωB97X-D3(BJ) relaxation of a complex, its vibrations, and single points in four functionals, in PySCF, 2 runs (35 atoms): 15,745 to 20,053 s each on 16 vCPUs (AMD EPYC)."]}